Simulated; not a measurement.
{"formula": "Ba2Cu2AlF12", "space_group": "P-1", "property": "infrared spectrum", "method": {"name": "PBEsol+U (U = 7 eV on Cu), from the harmonic vibrations at Γ and the Born charges", "program": "dft", "known_error": "In our tests of r²SCAN on 200 measured infrared and Raman lines of 41 crystals, half of the frequencies were within 1.6% and nine in ten within 7%, soft ones worst, but no intensity was compared with a measurement; none of those tests was on a magnet or was in PBEsol+U."}, "notes": ["By symmetry, the optical modes are 24Ag, seen in Raman spectra alone; and 24Au, seen in infrared spectra alone.", "Only a few kinds of bond are examined in naming a mode's motion, so it may also stretch others.", "The lines are at their harmonic, transverse frequencies, and a negative one is imaginary. Stability away from Γ wasn't calculated. Intensities are areas, averaged over directions and for a mole of the formula as it's written. A relative one has the largest as 100, and is null where symmetry forbids the line. Only the main shares of the kinetic energy are given.", "The remaining notes are on the crystal's structure and ground state.", "r²SCAN can choose the wrong magnetic order, or give one to a crystal that really has none."], "caution": "Some of these results are doubtful; see the notes after them.", "structure": {"cell": {"a": 5.196, "b": 6.824, "c": 7.37, "alpha": 64.43, "beta": 70.61, "gamma": 73.6}, "sites": [["Ba", "2i", 0.2027, 0.2957, 0.2628], ["Cu", "2i", 0.4482, 0.7264, 0.3274], ["Al", "1a", 0, 0, 0], ["F", "2i", 0.0454, 0.7296, 0.0056], ["F", "2i", 0.1007, 0.8937, 0.2454], ["F", "2i", 0.2544, 0.4689, 0.5372], ["F", "2i", 0.323, 0.8526, 0.528], ["F", "2i", 0.3597, 1.0179, 0.8553], ["F", "2i", 0.4569, 0.4111, 0.8596]], "relaxed_in": "r²SCAN", "starting_structure": "a guess, made by putting other elements into another crystal's structure, and relaxing or resizing it with learned potentials"}, "values": {"infrared_active_lines": 24, "strongest_line_cm-1": null}, "ground_state": {"method": "r²SCAN", "program": "dft", "energy_above_hull_meV_per_atom": 0, "magnetic_order": "antiferromagnetic", "kind_of_order_is_decided_in_this_method": false}, "notes_on_the_results": {"notes": ["In r²SCAN the gap is under 0.3 eV, so the crystal was relaxed again in PBEsol+U, with a U of 7 eV on Cu. These results are for that crystal, and the structure that is given is the one from which it began. The new cell is 0.3% smaller, and its gap on the k-mesh is 0.16 eV. In PBEsol+U the least direct gap is only 0.20 eV, under our limit of 0.3 eV, below which the response to a field may not be converged. So the spectrum's numbers are only as calculated, and the instability is unsure too. None but the number of lines counts as a value.", "The mode at 574i cm⁻¹ would give the strongest line if its frequency were real.", "The Born charges, as means over directions and each element's atoms, are 3.02 for Ba, 0.71 for Cu, 4.21 for Al and −0.97 for F. A line's dipole needn't follow from the mean Born charges, since their principal values run from 2.40 to 3.88 for Ba, from −1.81 to 2.24 for Cu, from 0.00 to 8.97 for Al and from −5.28 to 7.59 for F.", "An imaginary frequency means that in PBEsol+U the crystal would distort along that vibration. Moving the atoms along the vibration at 574i cm⁻¹ would lower the space group to P1.", "The highest longitudinal wave lies at 641 cm⁻¹.", "The remaining notes are on the crystal's structure and ground state.", "The magnetic order is undecided, since the lowest states are too close to rank with confidence.", "Without a U, the gap in r²SCAN of a compound with moments on an open d shell can be several times too narrow."]}, "run_times": {"this_property": ["PBEsol+U single point, 4 runs (34 atoms, spin-polarised): from 13 s (24 k-points) to 2.5 min (96 k-points) on 16 vCPUs (Intel Xeon), summing to 3.8 min.", "PBEsol+U search for the lowest filling of the orbitals (34 atoms, 6 k-points, spin-polarised, light settings): 3.2 min on 4 vCPUs (Intel Xeon).", "PBEsol+U relaxation (34 atoms, 48 k-points, spin-polarised, 6 steps): 66 s on 16 vCPUs (Intel Xeon).", "PBEsol+U single point with band energies, 2 runs (34 atoms, 100 k-points, spin-polarised): 82 s (bands at 24 k-points) and 3.4 min (bands at 173 k-points) on 16 vCPUs (Intel Xeon).", "PBEsol+U DFPT Γ-point phonons, permittivity and Born charges with their ground state (34 atoms, 100 k-points, further k-points of its own for the field's response, spin-polarised): 14 min on 16 vCPUs (AMD EPYC).", "Together these used 6.5 vCPU-hours."]}}